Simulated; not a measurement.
{"series": "Selective deposition: Ru(tmm)(CO)₃ [tricarbonyl(trimethylenemethane)ruthenium] on a layer of each inhibitor on bare amorphous HfO₂", "what_changes": "the inhibitor", "about": "These values are gathered from the members' own records, and the series may have further members that aren't given here. A pair of members is compared in the methods that have both. The methods disagree on it if two put it in opposite orders, each by more than any stated margin, and it's otherwise too close to tell if one is within that margin. Signs are counted likewise. A percentage is null where the mean size is within the margin. Agreement between methods doesn't show that they're right.", "quantities": [{"quantity": "the whole precursor's adsorption energy on the full layer, in eV", "methods_and_checks": ["Plane-wave PAW DFT on slabs in the DFT code. Learned potentials proposed the structures, r²SCAN+rVV10 converged them, and any other method is a single point on those. Energies have no zero-point terms. Each member has the fastest of its searched reactions, by transition-state theory at 250 °C and 10 Pa, so the sort can change along the series. A product can fall back until its by-product leaves, or until a further step uses it up, which is assumed to take a second. An H atom that splits off an arriving molecule on a metal is assumed not to return. The layer is one packing in a small periodic cell, on an ideal slab, and a missing molecule repeats in every cell. A real layer has a range of gaps, and boundaries and dirt, and can spread aside to make room. A co-reactant can also change it, as by hydrolysing a silane's remaining ligands. So these numbers don't say whether a real film grows. No barrier in a layer has been checked against a measurement. Forty cases on layers were searched again, from another seed and with twice the effort. In r²SCAN+rVV10, 76 bound states moved by 0.06 eV on average (5% of the binding), and three were lower by 0.2 to 0.9 eV. 126 reactions' tops moved by 0.15 eV (13% of their mean distance from the gas's level): 12 were lower by 0.2 to 1.3 eV, and 14 higher by 0.2 to 1.0. So the fastest rate at 250 °C moved over a hundredfold on 17 of 75 faces. Both searches share their potentials and their rules for sites, and can miss the same path. These are calculated steps on ideal slabs, and no forecast of whether or where a film grows, even where the methods agree. A rule that we built on such steps called 22 of 50 published cases of selective deposition rightly (44%), where always saying “no selectivity” gets 25."], "members": [{"member": "BuSH [butanethiol]", "r²SCAN+rVV10": -1.16, "rev-vdW-DF2": -0.91, "optB88-vdW": -1.22, "HSE06-D3(BJ)": -1.23, "ωB97M-V": -1.18}, {"member": "SiMe₃(NMe₂) [(dimethylamino)trimethylsilane]", "r²SCAN+rVV10": -1.03, "rev-vdW-DF2": -0.85, "optB88-vdW": -1.19, "HSE06-D3(BJ)": -1.12, "ωB97M-V": -1.04}, {"member": "aniline", "r²SCAN+rVV10": -0.77, "rev-vdW-DF2": -0.64, "optB88-vdW": -0.93, "HSE06-D3(BJ)": -0.9, "ωB97M-V": -0.83}], "agreement": {"margin": 0.1, "all methods": {"on_each_member's_sign": {"agree": 3, "disagree": 0}, "on_each_pair's_order": {"agree": 2, "disagree": 0, "too_close_to_tell": 1}}, "rev-vdW-DF2 against r²SCAN+rVV10": {"on_each_member's_sign": {"agree": 3, "disagree": 0}, "on_each_pair's_order": {"agree": 2, "disagree": 0, "too_close_to_tell": 1}, "mean_difference": 0.187, "mean_absolute_difference_as_percent_of_the_mean_size": 18.9, "mean_absolute_difference_in_changes_between_members_as_percent_of_their_mean_size": 30.8}, "optB88-vdW against r²SCAN+rVV10": {"on_each_member's_sign": {"agree": 3, "disagree": 0}, "on_each_pair's_order": {"agree": 2, "disagree": 0, "too_close_to_tell": 1}, "mean_difference": -0.127, "mean_absolute_difference_as_percent_of_the_mean_size": 12.8, "mean_absolute_difference_in_changes_between_members_as_percent_of_their_mean_size": 25.6}, "HSE06-D3(BJ) against r²SCAN+rVV10": {"on_each_member's_sign": {"agree": 3, "disagree": 0}, "on_each_pair's_order": {"agree": 3, "disagree": 0}, "mean_difference": -0.0967, "mean_absolute_difference_as_percent_of_the_mean_size": 9.8, "mean_absolute_difference_in_changes_between_members_as_percent_of_their_mean_size": 15.4}, "ωB97M-V against r²SCAN+rVV10": {"on_each_member's_sign": {"agree": 3, "disagree": 0}, "on_each_pair's_order": {"agree": 3, "disagree": 0}, "mean_difference": -0.03, "mean_absolute_difference_as_percent_of_the_mean_size": 3.0, "mean_absolute_difference_in_changes_between_members_as_percent_of_their_mean_size": 12.8}}}, {"quantity": "the energy of the fastest reaction's top on the full layer, from the reactants, in eV", "methods_and_checks": ["Plane-wave PAW DFT on slabs in the DFT code. Learned potentials proposed the structures, r²SCAN+rVV10 converged them, and any other method is a single point on those. Energies have no zero-point terms. Each member has the fastest of its searched reactions, by transition-state theory at 250 °C and 10 Pa, so the sort can change along the series. A product can fall back until its by-product leaves, or until a further step uses it up, which is assumed to take a second. An H atom that splits off an arriving molecule on a metal is assumed not to return. The layer is one packing in a small periodic cell, on an ideal slab, and a missing molecule repeats in every cell. A real layer has a range of gaps, and boundaries and dirt, and can spread aside to make room. A co-reactant can also change it, as by hydrolysing a silane's remaining ligands. So these numbers don't say whether a real film grows. No barrier in a layer has been checked against a measurement. Forty cases on layers were searched again, from another seed and with twice the effort. In r²SCAN+rVV10, 76 bound states moved by 0.06 eV on average (5% of the binding), and three were lower by 0.2 to 0.9 eV. 126 reactions' tops moved by 0.15 eV (13% of their mean distance from the gas's level): 12 were lower by 0.2 to 1.3 eV, and 14 higher by 0.2 to 1.0. So the fastest rate at 250 °C moved over a hundredfold on 17 of 75 faces. Both searches share their potentials and their rules for sites, and can miss the same path. These are calculated steps on ideal slabs, and no forecast of whether or where a film grows, even where the methods agree. A rule that we built on such steps called 22 of 50 published cases of selective deposition rightly (44%), where always saying “no selectivity” gets 25."], "members": [{"member": "BuSH [butanethiol]", "note": "[C₄H₉S]* + Ru(tmm)(CO)₃ → [C₄H₉S]Ru(tmm)(CO)₂* + CO, where the inhibitor's group is in square brackets.", "r²SCAN+rVV10": 0.6, "rev-vdW-DF2": 0.76, "optB88-vdW": 0.45, "HSE06-D3(BJ)": 0.56, "ωB97M-V": 0.49}, {"member": "SiMe₃(NMe₂) [(dimethylamino)trimethylsilane]", "note": "Ru(tmm)(CO)₃ → Ru(tmm)(CO)₂* + CO.", "r²SCAN+rVV10": 0.61, "rev-vdW-DF2": 0.87, "optB88-vdW": 0.48, "HSE06-D3(BJ)": 0.63, "ωB97M-V": 0.54}, {"member": "aniline", "note": "Ru(tmm)(CO)₃ → Ru(tmm)(CO)₂* + CO.", "r²SCAN+rVV10": 1.17, "rev-vdW-DF2": 1.36, "optB88-vdW": 0.96, "HSE06-D3(BJ)": 1.13, "ωB97M-V": 1.0}], "agreement": {"margin": 0.1, "all methods": {"on_each_member's_sign": {"agree": 3, "disagree": 0}, "on_each_pair's_order": {"agree": 2, "disagree": 0, "too_close_to_tell": 1}}, "rev-vdW-DF2 against r²SCAN+rVV10": {"on_each_member's_sign": {"agree": 3, "disagree": 0}, "on_each_pair's_order": {"agree": 2, "disagree": 0, "too_close_to_tell": 1}, "mean_difference": 0.203, "mean_absolute_difference_as_percent_of_the_mean_size": 25.6, "mean_absolute_difference_in_changes_between_members_as_percent_of_their_mean_size": 17.5}, "optB88-vdW against r²SCAN+rVV10": {"on_each_member's_sign": {"agree": 3, "disagree": 0}, "on_each_pair's_order": {"agree": 2, "disagree": 0, "too_close_to_tell": 1}, "mean_difference": -0.163, "mean_absolute_difference_as_percent_of_the_mean_size": 20.6, "mean_absolute_difference_in_changes_between_members_as_percent_of_their_mean_size": 14.0}, "HSE06-D3(BJ) against r²SCAN+rVV10": {"on_each_member's_sign": {"agree": 3, "disagree": 0}, "on_each_pair's_order": {"agree": 2, "disagree": 0, "too_close_to_tell": 1}, "mean_difference": -0.02, "mean_absolute_difference_as_percent_of_the_mean_size": 4.2, "mean_absolute_difference_in_changes_between_members_as_percent_of_their_mean_size": 10.5}, "ωB97M-V against r²SCAN+rVV10": {"on_each_member's_sign": {"agree": 3, "disagree": 0}, "on_each_pair's_order": {"agree": 2, "disagree": 0, "too_close_to_tell": 1}, "mean_difference": -0.117, "mean_absolute_difference_as_percent_of_the_mean_size": 14.7, "mean_absolute_difference_in_changes_between_members_as_percent_of_their_mean_size": 17.5}}}]}